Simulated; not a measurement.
{"film": "amorphous In–Si–Zn oxide (In:Si:Zn = 3:1:2)", "defect": "one H in an oxygen vacancy", "series": "Single H atoms in oxygen vacancies in amorphous In–Si–Zn oxide (In:Si:Zn = 3:1:2), from site to site", "method": "Plane-wave PAW DFT in our DFT code, at the one k-point (¼, ¼, ¼) and at the film's own fixed lattice. r²SCAN found the structures, with the middle of a smooth cutoff at 330 eV in the searches and then at 540 eV. HSE06, DD-PBE0 and HISS are single points at those structures, at 510 eV. DD-PBE0 has 1/ε∞ = 0.282 of exact exchange, by the film's calculated ε∞, and HISS is a double range-separated hybrid. An even number of electrons was relaxed without spin, and then tested for a lower magnetic state in r²SCAN, but in the hybrids only at saddles with a narrow gap. \"HSE06, relaxed\" is no single point, but has each structure converged again in HSE06. At each charge DFT relaxed starting structures about the site, and for a full shell that stayed there a learned potential proposed more. The lowest form at the site was taken, which needn't be the lowest in the cell. Where hops were searched, it then settled, step by step, into any lower minimum that it reaches with its electrons kept, either over less than 0.2 eV or, if that minimum is no hop away, by a way no higher than its lowest hop. Values are for the settled form unless they say otherwise. Only forms with the H on metal were searched, and a hydroxyl beside trapped electrons may lie lower, as one did by 1.1 eV in r²SCAN in a cell of amorphous SnO₂. Further electrons count as the defect's if a metal within 4.2 Å of the H has a good share of them, so their trap may be a new bond beside it. Some starts at −1 moved metals, an O or the H by 1 to 3 Å to make room for one, and how fast such a form arises is unknown. The learned potential followed up only the first round of those starts, and only where that gave a new or lower form. A hop moves an O or H by over 1.5 Å to another site, or changes what an H is bonded to. It keeps any trapped electrons at every minimum and saddle on its way, and in r²SCAN has a barrier back of at least 0.15 eV. Its barrier is r²SCAN's highest saddle over the start, with no zero-point energy or correction for images. Where it has several, those within 0.1 eV of that one were tested too, and some lower ones, as where its prefactor is large. Its rate adds the waiting time over any of them that lengthens the wait by a quarter or more in some method. An untested one may still be the slowest. A rate is along that one way, and counts no time in any minimum but the start. A hop's end may fall further. A single hop may be undone, so these aren't the activation energies of diffusion. Climbing-image nudged elastic bands (NEBs) ran towards the likeliest neighbouring minima. A saddle was sought at each hump, and any that converged was relaxed down both sides, until saddles, or NEBs with no hump, joined the two ends, or a few rounds had run. The lowest hops found are given, with each sort of end in turn. Rates are from harmonic transition-state theory with quantum modes and no thermal expansion, times Skodje and Truhlar's tunnelling factor for a parabolic barrier. A prefactor is one saddle's rate divided by exp(−barrier/kT), so it includes the zero-point energy, which the barrier leaves out. Every method's rate has r²SCAN's prefactor, in which any other mode within 15 cm⁻¹ of zero counts as 15. The modes are the whole cell's, at the lower cutoff. Structures and charges are r²SCAN's. A metal counts as bonded to O and to H within 2.65 and 2.45 Å for In, 2.15 and 1.95 Å for Si and 2.5 and 2.25 Å for Zn. A bond to O is broken or made if it passes that by 0.15 Å on both sides. Coordinates are in Å from the O, the vacant site, the H or the middle of two H.", "film's_making": "The film is modelled by 6 cubic and periodic cells of 145 atoms, with no surface and no hydrogen of their own. They're fully oxidised (In at +3, Si at +4, Zn at +2), so no cation dopes them, and they have no carriers. A learned potential cooled each from a melt, at 30 K/ps from 1,900 to 700 K, at no pressure. Its cations began mixed at random, and cells so small can't show whether they would separate. r²SCAN relaxed the cells to zero pressure, though a cube keeps a shear stress, mostly of 1 to 2 GPa, and aged them: it put a vacancy (neutral, and +2) or a proton at each O, or a hydride beside each metal atom, relaxed, undid that and relaxed again, and kept forms that were over 0.04 eV lower with no O–O or metal–metal bond. A wider search can still find lower ones. A sputtered or ALD film isn't made so, and its structure may differ.", "known_errors": "A random sample of defects was repeated, across some tens of amorphous oxides of In or Sn with various other cations. At the same structures, 55 r²SCAN barriers differed in VASP by 0.04 eV (root mean square; 5% of their mean). Against the RPA at the same structures, 227 barriers differed by 14% of their mean in r²SCAN, 8% in HSE06, 7% in DD-PBE0 and 18% in HISS (root mean squares). On average r²SCAN's were 7% lower, and HISS's 7% higher. The following tests are of the same methods in amorphous In–Ga–Zn oxides, and not in this film. At 34 sites r²SCAN's search was repeated with twice the effort and another seed. Of their 50 lowest barriers, 37 stayed within 0.05 eV. The rest moved by a median of 24%, and three several-fold, mostly as the defect began in another form. At the full cutoff and with opposite finite differences, 12 hops' r²SCAN prefactors moved by 0.08 of a decade (root mean square; 20%), but the harmonic approximation itself wasn't tested. Converged again in cells eight times as large, in r²SCAN at the lower cutoff, 61 barriers moved by 0.10 eV (root mean square; 12% of their mean), and most where the defect rearranges the film widely. Nine more had saddles whose filled level lay over r²SCAN's conduction edge or within 0.3 eV of it, and at least four of those ionised. Even with their electrons kept at the defect, the nine fell by 25% on average (17% in HSE06 at those structures), and two by over 75%.", "lab_check": "Nothing that this method gives for defects in this film has been checked against measurements. Against six measured amorphous oxides with Sn or Mg, HSE06's gaps were on average 31% too narrow, and HISS's and DD-PBE0's 12 and 15% off (root mean squares). What follows is of the same method in oxides of In, Ga and Zn alone. We found no measured barrier or rate that is known to be this defect's, so these values are unchecked. Models of films' anneals and transistors' drift that were built on like calculations have missed their tests against measurements.", "cell": {"atoms": "In30 Si10 Zn20 O85", "side_Å": 12.23, "film's_density_g/cm³": 5.81}, "site": "cell 5, site 71 (In2Zn2), an O that was chosen at random, apart from its cell's others", "charges": [{"charge": "+1", "start": {"vacant_O_site_in_the_perfect_film": {"its_metals_(and_how_many_O_each_has)": "Zn at 1.92 Å (4 O), Zn at 2.00 Å (4 O), In at 2.17 Å (6 O), In at 2.28 Å (5 O)", "Bader_charge_e": -1.28, "electron's_potential_energy_over_the_mean_at_O_eV": -0.01}, "hydrogen_is": "H on metal", "hydrogen": [{"nearest_O_Å": 2.749, "its_metals": "Zn at 1.62 Å (3 O), Zn at 2.20 Å (4 O), In at 2.34 Å (5 O)", "Bader_charge_e": -0.44}]}, "search": "36 relaxations at neighbouring places, 29 NEBs and 37 saddles", "ionising": "It can give electrons to the conduction band, as it becomes a hydroxyl. In r²SCAN the lowest such way found has its top 1.26 eV over the start. That is only an upper bound, and has no rate, since the band lies well over its true edge at this k-point.", "hops": [{"hop": "from H on metal to a hydroxyl", "saddles_on_the_way": 3, "H_moves_Å": [3.74], "film's_change": {"furthest_move": "Zn by 1.57 Å", "move_over_0.5_Å": "2 Zn and 4 O", "bonds_broken": "4 In–O and 2 Zn–O", "bonds_made": "1 In–O and 5 Zn–O"}, "saddle": {"its_unstable_mode_moves_most": "H", "hydrogen": [{"nearest_O_Å": 1.464, "its_metals": "In at 2.06 Å (4 O), Zn at 2.07 Å (4 O)", "Bader_charge_e": -0.05}], "atoms_within_3.5_Å_of_the_moving_H_xyz": "H 0.00 0.00 0.00; O 0.50 0.86 -1.08; In -0.10 -1.98 0.54; Zn 0.51 1.17 1.63; Zn 2.15 -0.27 -0.90; O 2.36 0.51 1.09; In -1.21 0.85 -2.24; O -2.55 -0.54 -0.92; O 1.57 -2.15 -0.82; In -2.62 -0.33 1.12; O -0.06 2.84 0.68; O -1.66 1.13 2.17; Zn 0.66 2.92 -1.12; O -2.25 -2.32 1.25; O -0.53 -1.18 -3.24", "imaginary_wavenumber_cm⁻¹": 1268}, "end": {"hydrogen_is": "a hydroxyl", "hydrogen": [{"nearest_O_Å": 0.984, "next_O_Å": 1.68, "between_those_O_Å": 2.64, "nearest_O's_metals": "Zn at 1.99 Å (4 O), In at 2.08 Å (7 O)", "Bader_charge_e": 0.59}], "trapped_electrons": {"of_the_highest_filled_level": "In with 3 O has 27% (and gains 0.89 e), In with 4 O has 6% (and gains 0.18 e)", "closest_of_those_metals": "In–In at 2.88 Å, against 2.95 in the perfect film"}}, "end_over_the_start_eV": {"r²SCAN": -0.01, "HSE06": 0.05, "DD-PBE0": 0.11, "HISS": 0.39, "HSE06, relaxed": 0.04}, "barrier's_range_across_methods": {"eV": 0.47, "percent_of_their_mean": 36}, "repeats": [{"method": "Exact exchange with RPA correlation in our DFT code, on r²SCAN's orbitals, with a screening cutoff of 200 eV and at the same k-point and structures. The program warns of so coarse a mesh, but in one InGaZnO₄ cell a 2×2×2 one moved a level and two barriers by under 0.01 eV (about 1% of a barrier).", "barrier_eV": 1.3}], "zero-point_change_eV": -0.1, "rates": {"100 °C": {"prefactor_THz": 720.0, "log10_of_the_rate_per_second": {"r²SCAN": -0.6, "HSE06": -1.9, "DD-PBE0": -2.8, "HISS": -6.9, "HSE06, relaxed": -1.9}, "range_in_decades": 6.3, "H's_rate_over_D's": 3.7}, "250 °C": {"prefactor_THz": 200.0, "log10_of_the_rate_per_second": {"r²SCAN": 3.2, "HSE06": 2.3, "DD-PBE0": 1.7, "HISS": -1.2, "HSE06, relaxed": 2.3}, "range_in_decades": 4.5, "H's_rate_over_D's": 2.1}, "400 °C": {"prefactor_THz": 130.0, "log10_of_the_rate_per_second": {"r²SCAN": 5.5, "HSE06": 4.8, "DD-PBE0": 4.3, "HISS": 2.0, "HSE06, relaxed": 4.8}, "range_in_decades": 3.5, "H's_rate_over_D's": 1.8}}}, {"hop": "from H on metal to a hydroxyl", "saddles_on_the_way": 1, "H_moves_Å": [2.67], "film's_change": {"furthest_move": "In by 0.27 Å"}, "saddle": {"its_unstable_mode_moves_most": "H", "hydrogen": [{"nearest_O_Å": 1.45, "its_metals": "Zn at 1.69 Å (3 O), Zn at 2.13 Å (4 O)", "Bader_charge_e": 0.03}], "atoms_within_3.5_Å_of_the_moving_H_xyz": "H 0.00 0.00 0.00; O -0.09 1.44 0.15; Zn -0.62 -1.54 0.35; Zn -0.03 1.09 -1.83; O -1.92 -0.25 1.63; O -2.20 0.86 -1.41; In -2.07 1.83 0.66; O 1.70 0.30 -2.41; O 2.72 -1.21 0.60; Zn 1.32 2.77 0.65; O 0.08 -2.28 2.25; O 2.84 1.68 0.17; In -0.44 -0.55 3.35", "imaginary_wavenumber_cm⁻¹": 1189}, "end": {"hydrogen_is": "a hydroxyl", "hydrogen": [{"nearest_O_Å": 0.968, "next_O_Å": 2.59, "between_those_O_Å": 2.85, "nearest_O's_metals": "Zn at 2.10 Å (4 O), Zn at 2.12 Å (5 O), In at 2.17 Å (6 O)", "Bader_charge_e": 0.56}], "trapped_electrons": {"of_the_highest_filled_level": "Zn with 3 O has 21% (and gains 0.50 e), In with 5 O has 13% (and gains 0.47 e), Zn with 4 O has 6% (and gains 0.10 e)", "closest_of_those_metals": "Zn–In at 3.09 Å, against 3.44 in the perfect film"}}, "end_over_the_start_eV": {"r²SCAN": 0.08, "HSE06": 0.04, "DD-PBE0": 0.09, "HISS": 0.29}, "barrier_eV": {"DD-PBE0": 1.38, "HISS": 1.57, "HSE06, relaxed": 1.3}, "barrier's_range_across_methods": {"eV": 0.41, "percent_of_their_mean": 31}, "zero-point_change_eV": -0.06, "rates": {"100 °C": {"prefactor_THz": 110.0, "log10_of_the_rate_per_second": {"r²SCAN": -1.5, "HSE06": -3.6, "DD-PBE0": -4.5, "HISS": -7.1, "HSE06, relaxed": -3.5}, "range_in_decades": 5.6, "H's_rate_over_D's": 3.0}, "250 °C": {"prefactor_THz": 46.0, "log10_of_the_rate_per_second": {"r²SCAN": 2.6, "HSE06": 1.1, "DD-PBE0": 0.4, "HISS": -1.4, "HSE06, relaxed": 1.1}, "range_in_decades": 4.0, "H's_rate_over_D's": 2.0}, "400 °C": {"prefactor_THz": 33.0, "log10_of_the_rate_per_second": {"r²SCAN": 4.9, "HSE06": 3.7, "DD-PBE0": 3.2, "HISS": 1.8, "HSE06, relaxed": 3.8}, "range_in_decades": 3.1, "H's_rate_over_D's": 1.7}}, "notes": ["At the end, relaxing in HSE06 led to another structure, with a move of 0.7 Å, so that has no value."]}, {"hop": "from H on metal to a hydroxyl", "saddles_on_the_way": 1, "H_moves_Å": [2.62], "film's_change": {"furthest_move": "O by 0.52 Å", "move_over_0.5_Å": "1 O", "bonds_broken": "1 Zn–O"}, "saddle": {"its_unstable_mode_moves_most": "H", "hydrogen": [{"nearest_O_Å": 1.429, "next_O_Å": 2.75, "between_those_O_Å": 3.19, "nearest_O's_metals": "Zn at 2.03 Å (4 O), In at 2.17 Å (6 O), In at 2.17 Å (5 O)", "its_metals": "Zn at 1.73 Å (3 O)", "Bader_charge_e": 0.06}], "imaginary_wavenumber_cm⁻¹": 1225}, "end": {"hydrogen_is": "a hydroxyl", "hydrogen": [{"nearest_O_Å": 0.974, "next_O_Å": 2.43, "between_those_O_Å": 2.76, "nearest_O's_metals": "Zn at 2.11 Å (4 O), In at 2.26 Å (6 O), In at 2.28 Å (5 O)", "Bader_charge_e": 0.56}], "trapped_electrons": {"of_the_highest_filled_level": "Zn with 3 O has 22% (and gains 0.58 e), In with 5 O has 10% (and gains 0.36 e), Zn with 4 O has 9% (and gains 0.17 e)", "closest_of_those_metals": "Zn–Zn at 3.01 Å, against 3.33 in the perfect film"}}, "end_over_the_start_eV": {"r²SCAN": 0.28, "HSE06": 0.3, "DD-PBE0": 0.36, "HISS": 0.63}, "barrier_eV": {"r²SCAN": 1.22, "HSE06": 1.43, "DD-PBE0": 1.51, "HISS": 1.77, "HSE06, relaxed": 1.42}, "barrier's_range_across_methods": {"eV": 0.55, "percent_of_their_mean": 38}, "zero-point_change_eV": -0.09, "rates": {"100 °C": {"prefactor_THz": 650.0, "log10_of_the_rate_per_second": {"r²SCAN": -1.7, "HSE06": -4.5, "DD-PBE0": -5.6, "HISS": -9.1, "HSE06, relaxed": -4.3}, "range_in_decades": 7.4, "H's_rate_over_D's": 3.3}, "250 °C": {"prefactor_THz": 210.0, "log10_of_the_rate_per_second": {"r²SCAN": 2.6, "HSE06": 0.6, "DD-PBE0": -0.2, "HISS": -2.7, "HSE06, relaxed": 0.7}, "range_in_decades": 5.3, "H's_rate_over_D's": 2.0}, "400 °C": {"prefactor_THz": 140.0, "log10_of_the_rate_per_second": {"r²SCAN": 5.0, "HSE06": 3.5, "DD-PBE0": 2.8, "HISS": 0.9, "HSE06, relaxed": 3.5}, "range_in_decades": 4.1, "H's_rate_over_D's": 1.7}}, "notes": ["At the end, relaxing in HSE06 led to another structure, with a move of 0.8 Å, so that has no value."]}]}], "note_on_the_runs": "A run of rough relaxations has up to four, with the time of all and the steps of the longest.", "run_times": ["rough r²SCAN relaxations of a search, in our DFT code, 9 runs (145 atoms): 488 to 1,093 s each on 4 vCPUs (AMD EPYC, AMD EPYC 9755, Intel Xeon).", "rough r²SCAN bands, with their saddles and descents, in our DFT code, 29 runs (145 atoms): 82 to 4,923 s each on 4 vCPUs (AMD EPYC, AMD EPYC 9755, Intel Xeon).", "r²SCAN saddle search and single point, in our DFT code, 4 runs (145 atoms): 222 to 562 s each on 8 vCPUs (AMD EPYC, AMD EPYC 9755, Intel Xeon).", "single points in HSE06, DD-PBE0, HISS, with the search for lower states, in our DFT code, 6 runs (145 atoms): 35 to 101 s each on one H100.", "HSE06 saddle search and single point, in our DFT code, 3 runs (145 atoms): 25 to 31 s each on one H100.", "r²SCAN relaxation and single point, in our DFT code, 3 runs (145 atoms): 202 to 513 s each on 8 vCPUs (AMD EPYC 9755, Intel Xeon).", "HSE06 relaxation and single point, in our DFT code, 3 runs (145 atoms): 23 to 33 s each on one H100.", "the whole cell's rough r²SCAN force constants, by finite differences, in our DFT code, 4 runs (145 atoms): 130 to 176 s each on one H100.", "single point with r²SCAN, then the RPA, in our DFT code, 2 runs (145 atoms): 65 s each on one H100."]}